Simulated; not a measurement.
{"material": "Fm-3m Pb(110) on I4/mmm Bi₂O₂Te(103)", "family": "metals on semiconductors and insulators", "design": {"substrate": "Bi2O2Te", "film": "Pb", "fit": 1}, "method": "One abrupt interface between two stoichiometric slabs in vacuum, at 0 K, with the film strained to the substrate. Indices are on the axes of each space group's standard setting. Each crystal was relaxed beforehand in r²SCAN+rVV10 in VASP. The learned potential PET-MAD ranked its faces and endings, and with D3 chose the arrangement, and but for magnetic metals and some other magnets set the film's thinning and inner displacements and each slab's far face, which DFT holds as they are. r²SCAN+rVV10 in our DFT code (PAW, 480 eV, dipole correction) relaxed up to 6 Å on each side of the interface, and the same atoms of each slab alone, for up to three pairs of endings. The values are those of the pair with the highest work of separation less the cost of its two cuts, which is the potential's less what the bare slabs gain in DFT. Band edges are those of the unstrained bulk crystals in HSE06, plus any spin–orbit shift, lined up by the atoms' potentials in each slab's middle, and followed to the interface along any field there. The spin–orbit shifts of Bi₂O₂Te are HSE06's own, on that build. They're how far the whole zone's edges move, against the mean potential, when the coupling is turned on.", "check_against_measurements": {"summary": "The barriers were compared with published measurements on 249 pairs, whatever face was measured and with a pair's two barriers related by its measured gap, and were 0.45 eV off for electrons and 0.53 for holes (root mean square), with the largest misses on wide gaps. Their differences between two substrates under one metal beat predicting none, though for electrons only narrowly without the gaps of over 5 eV, but those between two metals on one substrate didn't: they were 0.44 eV off against 0.38, though 70% of those measured at 0.2 eV or more had the right sign. The works were compared with those of 62 pairs, mostly from liquid drops on ceramics or glass and then raised by 28% (the median by which the solid metals' calculated surface energies exceed their liquids' measured surface tensions), and were 0.76 J/m² too high on average, most of all on nitrides, SiC and diamond, and their differences were worse than predicting none (1.04 against 0.54 J/m²). The dipole is unchecked. Where two metals' barriers were calculated to differ by 0.65 eV or more, the measured difference was typically a third of that, so a ranking of metals is the calculation's, and may not hold in real contacts. The 25 electron barriers that were calculated at 0.6 eV or less, with 1.5 eV or more for holes, were 0.5 eV too low on average. About a fifth of the library was added after this comparison: most of its magnets, ordered alloys and semimetals, every crystal of over 24 atoms, and those with Pr, Nd or a noble gas. Eleven electron barriers with those metals, seven of them Cr's, were then 0.77 eV off, or 0.43 without Cr on BN, which was 2.2 eV too low. Three more were stopped unfinished.", "properties": {"electron barrier": {"bar": "missed, with an error in a change of substrate of 0.63 eV, against a bar of 0.40 and 1.31 for predicting no change", "least_change_taken_as_resolved": "0.65 eV"}, "hole barrier": {"bar": "missed, with an error in a change of substrate of 0.80 eV, against a bar of 0.40 and 1.71 for predicting no change", "least_change_taken_as_resolved": "0.8 eV"}}, "failed": {"a barrier's change between two metals on one substrate": "an error of 0.44 eV, against a bar of 0.40 and 0.38 for predicting no change", "work of separation": "an error in a change of 1.04 J/m², against a bar of 0.45 and 0.54 for predicting no change"}}, "known_limit": "Against measurements of liquid metals on crystals with a gap, this method's works of separation did worse than predicting no change. They are those of ideal, clean faces, and can be many times the measured ones, above all on diamond, SiC and nitrides. Our DFT code often warns that a k-mesh, which is shifted off Γ, lacks the crystal's symmetry. For 107 bulk crystals with that warning, the HSE06 gaps were within 0.1 eV of VASP's. Its effect on the slabs is untested.", "warnings": ["Nothing tests how far the two crystals would react in time, or whether this interface could be grown. Other faces, endings or oxygen contents can give very different values."], "caution": "Some of these results are doubtful; see the notes after them.", "substrate": {"formula": "Bi2O2Te", "space_group": "I4/mmm", "lattice_lengths_A": [3.98, 3.98, 12.696], "face": "(103)", "cells_in_the_ending": 1, "outer_planes_before_relaxing": "O, Bi₂Te at 0.7 Å, O at 1.4 Å, O at 2.9 Å", "on_the_relaxed_bare_face": "each element's outermost atom lies at a depth of 0.0 Å for O, 0.6 Å for Bi and 0.7 Å for Te", "hse06_gap_eV": 0.1, "r2scan_rvv10_gap_without_spin_orbit_coupling_eV": 0.18, "spin_orbit_coupling_included": true, "bare_ionisation_energy_eV": 4.71, "bare_electron_affinity_eV": 4.61}, "film": {"formula": "Pb", "space_group": "Fm-3m", "lattice_lengths_A": [4.963, 4.963, 4.963], "face": "(110)", "cells_in_the_ending": 1, "outer_planes_before_relaxing": "Pb, Pb at 1.8 Å", "note": "The lattice lengths are the unstrained crystal's, and the bare levels the strained film's.", "bare_work_function_eV": 3.81}, "fit": "6 cells of Pb(110) on 3 of Bi₂O₂Te(103), with [1-10] along [3-3-1], in 104.0 Å² and 162 atoms; the film is strained by +1.4% and −1.8% in the plane and +0.6% along its normal", "values": {"electron_barrier_eV": null, "hole_barrier_eV": null, "work_of_separation_J_per_m2": 0.6, "shortest_distance_across_A": 2.51, "interface_dipole_eV": null}, "standard_errors": {"electron_barrier_eV": null, "hole_barrier_eV": null, "interface_dipole_eV": null}, "definitions": {"electron_barrier_eV": "The substrate's conduction edge less the Fermi level.", "hole_barrier_eV": "The Fermi level less the substrate's valence edge.", "work_of_separation_J_per_m2": "The energy to part the interface into two relaxed slabs, with the film still strained.", "shortest_distance_across_A": "The shortest distance between an atom of the substrate and one of the film.", "interface_dipole_eV": "How far joining raises the film's levels against the substrate's, from where a common vacuum level puts them.", "standard_errors": "Rough allowances for tied endings, a field in a slab, charge in r²SCAN's bands or a semimetal's gap on the k-mesh. They aren't statistical, and leave out the method's own error."}, "search": ["the learned potential PET-MAD, with D3's dispersion, relaxed 32 placings, and has a work of separation of 0.61 J/m² for this one", "Bi₂O₂Te ends, before relaxing and in one cell of its face, in O, Bi₂Te at 0.7 Å, O at 1.4 Å, O at 2.9 Å"], "other_endings": [], "bonding": "shortest distance across 2.51 Å (Pb–O, the film's atom first); contacts within 1.17 times their covalent radii and 0.7 Å of both atoms' shortest: Pb–Te 2.9 per nm² at 3.09–3.30 Å, Pb–Bi 1.9 per nm² at 3.17–3.36 Å", "structure": {"cell_A": [[-5.97, -8.714, 0.0], [5.97, -8.714, 0.0], [0.0, 0.0, 48.0]], "symbols": "O Bi Te Bi O O Bi Te Bi O O Bi Te Bi O O Bi Te Bi O O Bi Te Bi O O Bi Te Bi O O Bi Te Bi O O Bi Te Bi O O Bi Te Bi O O Bi Te Bi O O Bi Te Bi O O Bi Te Bi O O Bi Te Bi O O Bi Te Bi O O Bi Te Bi O O Bi Te Bi O O Bi Te Bi O O Bi Te Bi O O Bi Te Bi O O Bi Te Bi O O Bi Te Bi O O Bi Te Bi O O Bi Te Bi O O Bi Te Bi O Pb Pb Pb Pb Pb Pb Pb Pb Pb Pb Pb Pb Pb Pb Pb Pb Pb Pb Pb Pb Pb Pb Pb Pb Pb Pb Pb Pb Pb Pb Pb Pb Pb Pb Pb Pb Pb Pb Pb Pb Pb Pb", "substrate_atoms": 120, "positions_from_the_learned_potential_A": [[-0.01, -2.11, 6.98], [-0.01, -4.29, 7.5], [-2.0, -6.99, 7.6], [3.95, -9.98, 7.76], [-2.0, -3.43, 8.28], [-0.0, -4.68, 9.7], [0.0, -6.98, 10.14], [0.01, -1.05, 10.38], [-1.99, -3.88, 10.64], [-1.99, -6.05, 11.15], [0.0, -7.47, 12.57], [3.98, -9.73, 13.17], [0.0, -3.8, 13.29], [-1.99, -6.58, 13.41], [0.0, -0.12, 14.02], [3.98, -10.2, 15.47], [-1.99, -3.74, 16.07], [0.0, -6.52, 16.19], [0.0, -0.59, 16.31], [-0.0, -2.85, 16.92], [-1.99, -4.21, 18.36], [-1.99, -6.47, 18.97], [3.98, -9.25, 19.09], [0.0, -3.32, 19.21], [-0.0, -5.57, 19.81], [-1.99, -6.94, 21.26], [-0.0, -0.48, 21.87], [-1.99, -3.26, 21.99], [0.0, -6.04, 22.11], [0.0, -8.3, 22.71], [0.02, -0.93, 24.18], [0.04, -3.16, 24.67], [-2.01, -6.01, 24.89], [3.97, -8.75, 24.98], [3.99, -11.01, 25.52], [0.01, -3.59, 26.92], [-0.04, -5.81, 27.47], [-1.97, -8.74, 28.14], [3.99, -11.36, 27.75], [-1.88, -4.89, 28.38], [-2.0, -10.82, 6.98], [-2.0, -13.01, 7.5], [1.98, -6.99, 7.6], [-4.01, -9.98, 7.76], [1.98, -3.43, 8.28], [-1.99, -13.39, 9.7], [3.98, -6.98, 10.14], [-1.98, -9.76, 10.38], [1.99, -3.88, 10.64], [1.99, -6.05, 11.15], [3.98, -7.47, 12.57], [-3.98, -9.73, 13.17], [-1.99, -12.51, 13.29], [1.99, -6.58, 13.41], [-1.99, -8.84, 14.02], [-3.98, -10.2, 15.47], [1.99, -3.74, 16.07], [3.98, -6.52, 16.19], [-1.99, -9.3, 16.31], [-1.99, -11.56, 16.92], [1.99, -4.21, 18.36], [1.99, -6.47, 18.97], [-3.98, -9.25, 19.09], [-1.99, -12.03, 19.21], [-1.99, -14.29, 19.81], [1.99, -6.94, 21.26], [-1.99, -9.2, 21.87], [1.99, -3.26, 21.99], [3.98, -6.04, 22.11], [3.98, -8.3, 22.71], [-1.98, -9.67, 24.18], [-2.02, -11.93, 24.73], [1.97, -6.01, 24.93], [-3.96, -8.77, 24.99], [-3.96, -11.01, 25.6], [-2.04, -12.43, 27.07], [-1.67, -14.75, 27.63], [2.01, -8.79, 27.87], [-3.97, -11.6, 27.88], [1.6, -4.93, 28.62], [1.98, -10.82, 6.98], [1.98, -13.01, 7.5], [-0.01, -15.7, 7.6], [-0.03, -9.98, 7.76], [-0.01, -12.14, 8.28], [1.99, -13.39, 9.7], [-3.98, -6.98, 10.14], [2.0, -9.76, 10.38], [-0.0, -12.59, 10.64], [0.0, -14.76, 11.15], [-3.98, -7.47, 12.57], [-0.0, -9.73, 13.17], [1.99, -12.51, 13.29], [0.0, -15.29, 13.41], [1.99, -8.84, 14.02], [-0.0, -10.2, 15.47], [-0.0, -12.46, 16.07], [-3.98, -6.52, 16.19], [1.99, -9.3, 16.31], [1.99, -11.56, 16.92], [0.0, -12.92, 18.36], [-0.0, -15.18, 18.97], [-0.0, -9.25, 19.09], [1.99, -12.03, 19.21], [1.99, -14.29, 19.81], [0.0, -15.65, 21.26], [1.99, -9.2, 21.87], [-0.0, -11.98, 21.99], [-3.98, -6.04, 22.11], [-3.98, -8.3, 22.71], [1.97, -9.66, 24.17], [1.99, -11.91, 24.68], [-0.01, -14.71, 24.89], [0.0, -8.79, 25.01], [-0.02, -11.06, 25.58], [2.05, -12.33, 27.01], [-3.82, -5.83, 27.63], [0.01, -17.38, 27.78], [0.0, -11.56, 27.8], [0.12, -13.72, 28.32], [-3.58, -6.57, 41.02], [1.39, -12.38, 39.53], [-3.58, -6.57, 37.7], [1.39, -12.38, 35.95], [-3.61, -6.46, 34.09], [1.39, -12.39, 32.22], [-3.58, -6.95, 30.71], [-1.6, -3.67, 41.02], [3.38, -9.48, 39.53], [-1.59, -3.66, 37.7], [3.38, -9.48, 35.95], [-1.62, -3.55, 34.18], [3.35, -9.52, 32.22], [-1.62, -3.97, 30.86], [0.39, -9.48, 41.02], [-0.6, -6.57, 39.53], [0.4, -9.47, 37.7], [-0.6, -6.57, 35.95], [0.42, -9.56, 34.12], [-0.55, -6.64, 32.32], [0.19, -9.19, 30.43], [0.39, -0.76, 41.02], [-0.6, -15.29, 39.53], [0.4, -0.76, 37.7], [-0.6, -15.29, 35.95], [0.35, -0.69, 34.18], [-0.57, -15.34, 32.27], [0.3, -0.93, 30.75], [2.38, -6.57, 41.02], [1.39, -3.67, 39.53], [2.39, -6.57, 37.7], [1.39, -3.67, 35.95], [2.42, -6.67, 34.08], [1.41, -3.74, 32.41], [2.48, -6.27, 30.39], [-1.6, -12.38, 41.02], [-2.59, -9.48, 39.53], [-1.59, -12.38, 37.7], [-2.59, -9.48, 35.95], [-1.57, -12.47, 34.16], [-2.64, -9.54, 32.52], [-1.59, -12.26, 30.9]], "relaxed_positions_A": [[-0.01, -2.11, 6.98], [-0.01, -4.29, 7.5], [-2.0, -6.99, 7.6], [3.95, -9.98, 7.76], [-2.0, -3.43, 8.28], [-0.0, -4.68, 9.7], [0.0, -6.98, 10.14], [0.01, -1.05, 10.38], [-1.99, -3.88, 10.64], [-1.99, -6.05, 11.15], [0.0, -7.47, 12.57], [3.98, -9.73, 13.17], [0.0, -3.8, 13.29], [-1.99, -6.58, 13.41], [0.0, -0.12, 14.02], [3.98, -10.2, 15.47], [-1.99, -3.74, 16.07], [0.0, -6.52, 16.19], [0.0, -0.59, 16.31], [0.0, -2.85, 16.92], [-1.99, -4.21, 18.36], [-1.99, -6.47, 18.97], [3.98, -9.25, 19.09], [0.0, -3.32, 19.21], [0.0, -5.57, 19.81], [-1.99, -6.94, 21.26], [0.0, -0.48, 21.87], [-1.99, -3.26, 21.99], [0.0, -6.04, 22.11], [0.0, -8.3, 22.71], [0.04, -0.92, 24.17], [0.03, -3.13, 24.7], [-1.96, -6.01, 24.89], [3.95, -8.68, 25.0], [4.0, -11.01, 25.53], [0.03, -3.59, 26.94], [-0.06, -5.78, 27.5], [-1.94, -8.73, 28.01], [3.98, -11.34, 27.75], [-1.88, -4.86, 28.42], [-2.0, -10.82, 6.98], [-2.0, -13.01, 7.5], [1.98, -6.99, 7.6], [-4.01, -9.98, 7.76], [1.98, -3.43, 8.28], [-1.99, -13.39, 9.7], [3.98, -6.98, 10.14], [-1.98, -9.76, 10.38], [1.99, -3.88, 10.64], [1.99, -6.05, 11.15], [3.98, -7.47, 12.57], [-3.98, -9.73, 13.17], [-1.99, -12.51, 13.29], [1.99, -6.58, 13.41], [-1.99, -8.84, 14.02], [-3.98, -10.2, 15.47], [1.99, -3.74, 16.07], [3.98, -6.52, 16.19], [-1.99, -9.3, 16.31], [-1.99, -11.56, 16.92], [1.99, -4.21, 18.36], [1.99, -6.47, 18.97], [-3.98, -9.25, 19.09], [-1.99, -12.03, 19.21], [-1.99, -14.29, 19.81], [1.99, -6.94, 21.26], [-1.99, -9.2, 21.87], [1.99, -3.26, 21.99], [3.98, -6.04, 22.11], [3.98, -8.3, 22.71], [-1.99, -9.68, 24.16], [-2.02, -11.9, 24.74], [1.98, -6.03, 24.9], [-3.98, -8.7, 25.0], [-3.96, -11.01, 25.62], [-2.03, -12.37, 27.05], [-1.84, -14.68, 27.76], [2.01, -8.78, 27.8], [-3.95, -11.54, 27.86], [1.79, -4.95, 28.47], [1.98, -10.82, 6.98], [1.98, -13.01, 7.5], [-0.01, -15.7, 7.6], [-0.03, -9.98, 7.76], [-0.01, -12.14, 8.28], [1.99, -13.39, 9.7], [-3.98, -6.98, 10.14], [2.0, -9.76, 10.38], [-0.0, -12.59, 10.64], [0.0, -14.76, 11.15], [-3.98, -7.47, 12.57], [0.0, -9.73, 13.17], [1.99, -12.51, 13.29], [0.0, -15.29, 13.41], [1.99, -8.84, 14.02], [0.0, -10.2, 15.47], [0.0, -12.46, 16.07], [-3.98, -6.52, 16.19], [1.99, -9.3, 16.31], [1.99, -11.56, 16.92], [0.0, -12.92, 18.36], [0.0, -15.18, 18.97], [0.0, -9.25, 19.09], [1.99, -12.03, 19.21], [1.99, -14.29, 19.81], [0.0, -15.65, 21.26], [1.99, -9.2, 21.87], [0.0, -11.98, 21.99], [-3.98, -6.04, 22.11], [-3.98, -8.3, 22.71], [1.98, -9.67, 24.16], [2.01, -11.9, 24.71], [0.02, -14.76, 24.86], [-0.01, -8.77, 25.04], [-0.01, -11.08, 25.57], [2.06, -12.31, 27.04], [-3.88, -5.87, 27.75], [0.03, -17.35, 27.78], [0.0, -11.53, 27.79], [0.07, -13.69, 28.28], [-3.69, -6.53, 40.9], [1.28, -12.34, 39.41], [-3.69, -6.53, 37.58], [1.28, -12.34, 35.84], [-3.77, -6.45, 34.07], [1.36, -12.34, 32.13], [-3.73, -6.64, 30.81], [-1.7, -3.63, 40.9], [3.27, -9.44, 39.41], [-1.7, -3.62, 37.58], [3.27, -9.43, 35.84], [-1.71, -3.55, 34.14], [3.24, -9.47, 32.14], [-1.59, -3.82, 30.87], [0.29, -9.44, 40.9], [-0.71, -6.53, 39.41], [0.29, -9.43, 37.58], [-0.71, -6.53, 35.84], [0.27, -9.47, 34.14], [-0.73, -6.6, 32.26], [0.08, -9.19, 30.45], [0.29, -0.72, 40.9], [-0.71, -15.25, 39.41], [0.29, -0.72, 37.58], [-0.71, -15.24, 35.84], [0.24, -0.7, 34.15], [-0.73, -15.31, 32.14], [0.23, -0.8, 30.74], [2.28, -6.53, 40.9], [1.28, -3.63, 39.41], [2.28, -6.53, 37.58], [1.28, -3.63, 35.84], [2.33, -6.6, 34.11], [1.39, -3.74, 32.26], [2.31, -6.37, 30.47], [-1.7, -12.34, 40.9], [-2.7, -9.44, 39.41], [-1.7, -12.34, 37.58], [-2.7, -9.43, 35.84], [-1.64, -12.37, 34.07], [-2.76, -9.53, 32.31], [-1.61, -12.29, 30.86]], "largest_force_eV_per_A": 0.079}, "notes_on_the_results": {"warnings": ["Spin–orbit coupling may close or invert Bi₂O₂Te's gap, so its edges may be out by a few tenths of an eV.", "The Fermi level has reached r²SCAN's own conduction band, whose carriers hold it back, so the barriers are less sure. The edges are read just behind the relaxed atoms.", "The comparison with measurements had no search of the whole zone, and took every spin–orbit shift from r²SCAN, so it doesn't test how the edges of Bi₂O₂Te are found here."], "why_null": "Values of electron_barrier_eV, hole_barrier_eV and interface_dipole_eV that aren't known to be sound are left out."}, "run_times": ["structure search with the learned potential PET-MAD and D3 (162 atoms): 254 s on 16 vCPUs (AMD EPYC).", "r²SCAN+rVV10 potentials and edges of a bulk crystal in our DFT code (5 atoms): 5 s on 16 vCPUs (Intel Xeon).", "HSE06 band edges of a bulk crystal in our DFT code (5 atoms): 6 s on 16 vCPUs (AMD EPYC).", "r²SCAN+rVV10 relaxation of a slab in our DFT code, 3 runs (42 to 162 atoms): 68 to 927 s each on 16 vCPUs (AMD EPYC, Intel Xeon).", "r²SCAN+rVV10 single point of a slab in our DFT code (162 atoms): 528 s on 60 vCPUs (Intel Xeon).", "r²SCAN+rVV10 single point of a slab in our DFT code, 2 runs (42 to 120 atoms): 35 to 365 s each on 16 vCPUs (AMD EPYC, Intel Xeon).", "HSE06 band edges of Bi₂O₂Te, at listed points and over the zone, in our DFT code (5 atoms): 12 s on 16 vCPUs (AMD EPYC).", "HSE06 band edges of Bi₂O₂Te over the zone, without and with spin–orbit coupling, each started from r²SCAN, in our DFT code (5 atoms): 234 s on 16 vCPUs (Intel Xeon)."]}